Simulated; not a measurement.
{"property": "nucleation of a metal on a surface: a small cluster, flat against heaped", "metal": "Ir", "atoms": 4, "substrate": "bare β-Si₃N₄(0001)", "series": ["Ir clusters on bare β-Si₃N₄(0001), by the number of atoms", "Clusters of 4 atoms on bare β-Si₃N₄(0001), by the metal", "Clusters of 4 Ir atoms, by the substrate"], "slab": "The slab was cut from the bulk crystal, with five atomic planes. Its lowest layers are held at the bulk's places, and their cut bonds are capped with H. Its top was annealed with the learned potential PET-MAD-S 1.6, and r²SCAN+rVV10 then chose among several forms. Its cell has 123 atoms. This is the cleaved face, whose threefold Si and twofold N atoms have states in the gap. The crystal's own narrow channels run straight through the slab, to its held back. So a structure in which the slab's atoms have moved far can count some of that gain as binding.", "method": "Plane-wave PAW DFT, with a dipole correction, a 2×2 k-mesh and 0.03 eV of Gaussian smearing, from which the energies are extrapolated to none. r²SCAN+rVV10 (cutoff 570 eV) chose the structures. PBEsol (510 eV) and rev-vdW-DF2 (510 eV) relaxed those again wherever they give a value, with no wider search. All are on r²SCAN+rVV10's lattice. HSE06+D3(BJ) (510 eV) gives single points on r²SCAN+rVV10's structures. In the DFT code each final energy had a search for lower electronic states with collinear spins, which doesn't try every magnetic order. There is no spin–orbit, zero-point or thermal term, and no vibrations were calculated. The free atom is in each method's lowest state, which needn't be the real atom's.", "search": "The learned potentials PET-MAD-S v1.6.0 and PET-OMat-S v1.0.0 (with D3) and a third one relaxed 450 random, grown and altered starts, and any that split or came within 4.3 Å of its periodic image was dropped. r²SCAN+rVV10 at 450 eV on a 1×1 k-mesh shifted off Γ began to relax 18 of their low structures, and went on with 4, of which 3 had the full settings. A potential also chose some of the relaxations' steps, but every structure here ends on DFT's own forces (at most 0.06 eV/Å, or 0.08 in the other relaxed methods).", "definitions": "A cluster is heaped if an atom sits on top of others, or stands over 1.2 Å above one and clearly further from the slab, so an upright one counts. Any other is called flat, and can be tilted, puckered or even three-dimensional. Either may be a saddle. One under which a bond of the slab has parted counts apart, as reacted. Reactions, alloying and defects weren't searched for. But for their difference, the energies are of the lower of flat and heaped, and a positive binding is a gain.", "known_errors": "This method missed our own marks against measurements. In r²SCAN+rVV10, dimers' binding on metals had a median error of 47% (0.09 eV; always guessing the measured median gives 34%), too strong in 6 of 14, with the right sign in 10 of 11 changes over 0.1 eV. Lone atoms' binding, nearly all on metals, had a median error of 26% (0.53 eV; always guessing the measured median gives 15%), too strong in 21 of 26, with the right sign in 48 of 62 changes over 0.1 eV. Whether the flat cluster of six is the lower gave the observed wetting in 50 of 59 pairs, and wrongly said 'wets' in 9 and 'does not wet' in 0, while guessing that metals alone are wetted gets 50. No nitride, silica or passivated face was among these. A search of twice the effort from another seed, on 25 random pairs of this sort, ended over 0.1 eV lower for 8 of 129 structures and as much higher for 1 (by at most 1.2 eV, or 11% of that one's binding against free atoms). It found 6 forms that the first hadn't, and missed 3. With a denser mesh (and a metal one layer thicker) or a wider sheet, the binding per atom of 12 clusters of four against free atoms moved by at most 0.09 eV (2%). Heaped less flat moved by at most 0.11 eV (10% of its mean size), but for one case whose new search missed the lowest heap, by 2.0 eV.", "energies_eV": {"heaped less flat, for the whole cluster (positive if flat is lower)": {"r²SCAN+rVV10": 0.01, "PBEsol": 0.03, "rev-vdW-DF2": 0.01, "HSE06+D3(BJ)": 0.19}, "binding per atom, against lone adatoms": {"r²SCAN+rVV10": 0.27, "PBEsol": 0.15, "rev-vdW-DF2": 0.25, "HSE06+D3(BJ)": 0.17}, "binding of the last atom, against a lone adatom": {"r²SCAN+rVV10": -0.36, "PBEsol": -0.31, "rev-vdW-DF2": -0.3}, "energy per atom over the bulk metal": {"r²SCAN+rVV10": 1.31, "PBEsol": 1.36, "rev-vdW-DF2": 1.24}, "binding per atom, against free atoms": {"r²SCAN+rVV10": 6.27, "PBEsol": 7.01, "rev-vdW-DF2": 6.47, "HSE06+D3(BJ)": 5.95}, "binding against two clusters, of 2 and 2 atoms": {"r²SCAN+rVV10": -0.45, "PBEsol": -0.7, "rev-vdW-DF2": -0.59, "HSE06+D3(BJ)": -0.53}}, "agreement_on_the_sign": {"heaped less flat, for the whole cluster (positive if flat is lower)": "too close to tell, as a value is within 0.05 eV of zero", "binding per atom, against lone adatoms": "all 4 methods agree"}, "changes_of_form": ["The methods' values for the heaped cluster are of unlike magnetic states, whose atoms' moments sum to 5.2 μB in r²SCAN+rVV10, 0.1 μB in PBEsol, 0.1 μB in rev-vdW-DF2 and 5.3 μB in HSE06+D3(BJ)."], "structures_in_r²SCAN+rVV10": {"surface_cell_ang": [[13.16, 0.0], [-6.58, 11.4]], "flat": {"shape": "planar", "raised_atoms": 0, "distances_between_neighbours_ang": [2.36, 2.46, 2.56, 2.73], "each_atom's_nearest_in_the_slab_ang": ["N 1.96", "N 1.96", "N 1.98", "N 2.11, Si 2.28"], "heights_over_the_clean_slab's_highest_atom_but_H_ang": [1.15, 1.09, 1.2, 1.21], "largest_move_of_a_slab_atom_but_H_ang": 0.44, "bader_charge_e": -0.93, "atoms'_Hirshfeld_moments_muB": [0.6, 0.2, 0.8, 0.1], "moment_of_the_cell_muB": 2.0, "highest_filled_and_lowest_empty_level_on_the_mesh_from_the_vacuum_eV": [-5.05, -4.49], "binding_within_the_cluster_lifted_off_and_frozen_eV": 10.97, "binding_of_that_frozen_cluster_to_the_slab_eV": 14.12, "distance_to_its_periodic_image_ang": 8.8, "atoms_from_its_middle_ang": ["Ir 0.02 -1.82 -0.01", "Ir -0.07 0.63 -0.07", "Ir 2.30 -0.31 0.03", "Ir -2.26 1.50 0.05"], "nearest_slab_atoms_ang": ["N 0.43 1.85 -1.52", "N -1.38 -1.93 -1.37", "N 2.87 -1.53 -1.42", "N -3.72 2.16 -1.32", "Si -2.03 -0.29 -1.33", "Si 2.11 1.50 -1.38", "Si 1.67 -2.76 -1.36", "N -3.83 -0.65 -1.25", "Si -4.62 0.80 -1.62", "Si -0.62 1.86 -2.88", "Si 3.33 -0.74 -2.88", "Si -0.94 -2.80 -2.83", "N 0.79 -2.95 -2.87", "N 2.62 0.84 -2.91", "N -1.64 0.45 -2.89"]}, "heaped": {"shape": "three-dimensional", "raised_atoms": 1, "distances_between_neighbours_ang": [2.45, 2.45, 2.45, 2.69, 2.69, 2.69], "each_atom's_nearest_in_the_slab_ang": ["N 1.98", "N 4.13", "N 1.98", "N 1.98"], "heights_over_the_clean_slab's_highest_atom_but_H_ang": [1.2, 3.09, 1.2, 1.2], "largest_move_of_a_slab_atom_but_H_ang": 0.4, "bader_charge_e": -0.61, "atoms'_Hirshfeld_moments_muB": [1.3, 1.4, 1.3, 1.3], "moment_of_the_cell_muB": 6.0, "highest_filled_and_lowest_empty_level_on_the_mesh_from_the_vacuum_eV": [-5.46, -4.62], "binding_within_the_cluster_lifted_off_and_frozen_eV": 11.63, "binding_of_that_frozen_cluster_to_the_slab_eV": 13.45, "distance_to_its_periodic_image_ang": 10.7, "atoms_from_its_middle_ang": ["Ir 1.54 0.19 -0.47", "Ir 0.00 0.00 1.42", "Ir -0.93 1.24 -0.47", "Ir -0.61 -1.43 -0.47"], "nearest_slab_atoms_ang": ["N 2.22 -0.97 -1.93", "N -1.95 -1.43 -1.93", "N -0.27 2.40 -1.93", "Si 1.43 2.07 -1.88", "Si -2.51 0.20 -1.89", "Si 1.08 -2.28 -1.88", "Si -1.21 2.44 -3.38", "Si 2.72 -0.18 -3.38", "Si -1.51 -2.27 -3.38", "N -2.20 1.01 -3.40", "N 1.98 1.40 -3.40", "N 0.22 -2.41 -3.40"]}}, "states_in_HSE06+D3(BJ)": {"flat": {"moment_of_the_cell_muB": 2.0, "highest_filled_and_lowest_empty_level_on_the_mesh_from_the_vacuum_eV": [-5.23, -4.05]}, "heaped": {"moment_of_the_cell_muB": 6.0, "highest_filled_and_lowest_empty_level_on_the_mesh_from_the_vacuum_eV": [-5.79, -4.19]}, "clean slab": {"band_edges_from_the_vacuum_on_a_3x3_mesh_through_Gamma_eV": [-6.75, -3.02]}, "D3's_part_of_heaped_less_flat_which_can_jump_with_coordination_eV": 0.24}, "lone_adatom": {"binding_against_the_free_atom_eV": {"r²SCAN+rVV10": 6.01, "PBEsol": 6.86, "rev-vdW-DF2": 6.22, "HSE06+D3(BJ)": 5.78}, "in_r²SCAN+rVV10": {"each_atom's_nearest_in_the_slab_ang": ["N 2.00, N 2.25"], "heights_over_the_clean_slab's_highest_atom_but_H_ang": [0.23], "largest_move_of_a_slab_atom_but_H_ang": 0.4, "bader_charge_e": 0.06, "atoms'_Hirshfeld_moments_muB": [0.8], "moment_of_the_cell_muB": 1.0, "highest_filled_and_lowest_empty_level_on_the_mesh_from_the_vacuum_eV": [-5.94, -4.57]}}, "free_atom's_unpaired_electrons": {"r²SCAN+rVV10": 3.0, "PBEsol": 3.0, "rev-vdW-DF2": 3.0, "HSE06+D3(BJ)": 3.0}, "bulk_metal_cohesive_energy_eV": {"r²SCAN+rVV10": 7.58, "PBEsol": 8.38, "rev-vdW-DF2": 7.71}, "clean_slab_in_r²SCAN+rVV10": {"band_edges_from_the_vacuum_on_a_3x3_mesh_through_Gamma_eV": [-6.19, -3.34]}, "other_runs": "Those of the lone adatom, the clean slab and the other references are in this pair's record of two atoms, and each smaller cluster's in its own.", "run_times": ["relaxations with a learned potential, and not DFT, 5 runs (127 atoms): 2 to 23 s each on one shared H100.", "search for a cluster's structures on the learned potential PET-MAD-S v1.6.0 (127 atoms): 1,083 s on 8 vCPUs (AMD EPYC).", "search for a cluster's structures on the learned potential PET-OMat-S v1.0.0 (127 atoms): 763 s on 8 vCPUs (AMD EPYC).", "r²SCAN+rVV10 points of a first look at a cluster, in the DFT code, 8 runs (127 atoms): 128 to 701 s each on 8 vCPUs (AMD EPYC, Intel Xeon).", "r²SCAN+rVV10 points of a first look at a cluster (first steps chosen on PET-MAD-S v1.6.0, corrected to them), in the DFT code, 5 runs (127 atoms): 169 to 785 s each on 8 vCPUs (AMD EPYC, Intel Xeon).", "r²SCAN+rVV10 points of a first look at a cluster (first steps chosen on PET-OMat-S v1.0.0, corrected to them), in the DFT code, 5 runs (127 atoms): 152 to 687 s each on 8 vCPUs (AMD EPYC, Intel Xeon).", "r²SCAN+rVV10 points that relax a cluster (first steps chosen on PET-MAD-S v1.6.0, corrected to them), in the DFT code, 2 runs (127 atoms): 178 to 367 s each on 8 vCPUs (AMD EPYC).", "r²SCAN+rVV10 points that relax a cluster, in the DFT code (127 atoms): 76 s on 8 vCPUs (AMD EPYC).", "r²SCAN+rVV10 points that relax a cluster (first steps chosen on PET-OMat-S v1.0.0, corrected to them), in the DFT code (127 atoms): 147 s on 8 vCPUs (AMD EPYC).", "r²SCAN+rVV10 points that relax a cluster, with the search for lower states (first steps chosen on PET-MAD-S v1.6.0, corrected to them), in the DFT code, 2 runs (127 atoms): 658 to 1,235 s each on 16 vCPUs (AMD EPYC).", "r²SCAN+rVV10 points that relax a cluster, with the search for lower states, in the DFT code (127 atoms): 700 s on 16 vCPUs (AMD EPYC).", "PBEsol points that relax a cluster, with the search for lower states (first steps chosen on PET-MAD-S v1.6.0, corrected to them), in the DFT code, 2 runs (127 atoms): 275 to 558 s each on 16 vCPUs (AMD EPYC).", "rev-vdW-DF2 points that relax a cluster, with the search for lower states (first steps chosen on PET-MAD-S v1.6.0, corrected to them), in the DFT code, 2 runs (127 atoms): 225 to 766 s each on 16 vCPUs (AMD EPYC).", "HSE06+D3(BJ) single point of a cluster on its slab, with the search for lower states, in the DFT code, 2 runs (127 atoms): 112 to 172 s each on one H200.", "r²SCAN+rVV10 single points of a cluster lifted off its slab, with the search for lower states, in the DFT code, 2 runs (4 atoms): 301 to 816 s each on 8 vCPUs (AMD EPYC, Intel Xeon)."]}